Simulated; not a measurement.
{"material": "P-3m1 SbTe(0001) on Fm-3m BaS(100)", "family": "junctions of semiconductors and insulators", "design": {"substrate": "BaS", "film": "SbTe", "fit": 1}, "method": "Our DFT code. r²SCAN+rVV10 with PAW at 480 eV and a dipole correction, on two stoichiometric slabs that meet at one interface, in vacuum. A metal's slab is about 12 Å thick, and another's about 18 to 22 Å, or less in the densest crystals. The learned potential PET-MAD, with D3, thins the strained film, relaxes each slab's far face, and searches the placings of a few stored endings. It moves a magnetic metal, and some other magnets, only as a whole, and those thin as a usual metal does. For up to three pairs of endings, DFT then relaxes up to 6 Å on each side of the interface, with the rest of the film rigid, and the same atoms of each slab alone. The values are those of the pair with the highest work of separation less the cost of its two cuts, which is the potential's less what the bare slabs gain in DFT. Band edges are the unstrained bulk crystals' in HSE06, plus spin–orbit shifts from r²SCAN in VASP where an element is as heavy as Cu (in a magnet, only with Se, Br, Te or I). They are lined up by the atoms' potentials in each slab's middle, and followed to the interface along any field there. Where a metal's carriers enter r²SCAN's own bands, they are read just behind the relaxed atoms. The crystals were relaxed once beforehand in VASP's r²SCAN+rVV10, and PET-MAD ranked their faces.", "check_against_measurements": {"summary": "The valence offsets were compared with published measurements on 103 pairs, whatever face was measured, and the conduction offsets on 40, many of them derived from measured gaps. They were 0.91 and 0.93 eV off (root mean square). Half of the valence offsets were within 0.38 eV, but 19 missed by over 1 eV, and the worst by 3.9 eV. Sorted afterwards, those with a face that is said to be made neutral by a partly filled plane, or with a warning of a field, did no better than predicting no change, and those with a gap of over 6 eV were about 1.2 eV off. The work and the dipole are unchecked. About a fifth of the library was added after this comparison: most of its magnets, ordered alloys and semimetals, every crystal of over 24 atoms, and those with Pr, Nd or a noble gas.", "properties": {"valence offset": {"bar": "missed, with a mean error in a change of 0.92 eV, against a bar of 0.35 and 1.76 for predicting no change", "least_change_taken_as_resolved": "0.95 eV"}, "conduction offset": {"bar": "missed, with a mean error in a change of 0.70 eV, against a bar of 0.35 and 1.42 for predicting no change", "least_change_taken_as_resolved": "0.95 eV"}}}, "known_limit": "Our DFT code often warns that a k-mesh, which is shifted off Γ, lacks the crystal's symmetry. For 107 bulk crystals with that warning, the HSE06 gaps were within 0.1 eV of VASP's. Its effect on the slabs is untested.", "no_result": "The band edges of bulk SbTe couldn't be calculated, so no DFT was run on the interface. The electrons did not reach self-consistency.", "run_times": ["structure search with the learned potential PET-MAD and D3 (132 atoms): 153 s on 16 vCPUs (AMD EPYC).", "r²SCAN+rVV10 potentials and edges of a bulk crystal in our DFT code, 2 runs (2 to 12 atoms): 5 to 6 s each on 16 vCPUs (AMD EPYC).", "HSE06 band edges of a bulk crystal in our DFT code, 2 runs (2 to 12 atoms): 8 to 38 s each on 16 vCPUs (AMD EPYC)."]}